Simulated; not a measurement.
{"property": "nucleation of a metal on a surface: a small cluster, flat against heaped", "metal": "Au", "atoms": 2, "substrate": "bare RuAl(110)", "series": ["Au clusters on bare RuAl(110), by the number of atoms", "Clusters of 2 atoms on bare RuAl(110), by the metal", "Clusters of 2 Au atoms, by the substrate"], "slab": "The slab was cut from the bulk crystal, with 4 atomic layers. The lowest 2 are held at the bulk's places. Its cell has 64 atoms. In r²SCAN+rVV10 this slab is slightly lower with weak magnetic moments, which may be an artefact of the functional.", "method": "Plane-wave PAW DFT, with a dipole correction, a 3×3 k-mesh and 0.15 eV of Gaussian smearing, from which the energies are extrapolated to none. PBEsol (cutoff 420 eV) chose the structures. r²SCAN+rVV10 (450 eV) and RPBE (420 eV) relaxed those again wherever they give a value, with no wider search. All are on r²SCAN+rVV10's lattice. In the DFT code each final energy had a search for lower electronic states with collinear spins, which doesn't try every magnetic order. There is no spin–orbit, zero-point or thermal term, and no vibrations were calculated. The free atom is in each method's lowest state, which needn't be the real atom's.", "search": "The learned potentials PET-MAD-S v1.6.0 and PET-OMat-S v1.0.0 (with D3) and a third one relaxed 350 random, grown and altered starts, and any that split or came within 4.3 Å of its periodic image was dropped. PBEsol at 420 eV on a 2×2 k-mesh shifted off Γ began to relax 14 of their low structures, and went on with 7, of which 4 had the full settings. A potential also chose some of the relaxations' steps, but every structure here ends on DFT's own forces (at most 0.06 eV/Å, or 0.08 in the other relaxed methods). In r²SCAN+rVV10 the lone adatom is a lower one, at another site or spin than the one that is printed, from a separate search for its diffusion in the same cell. The clusters had no such search, so that is left out of the agreement on the binding's sign.", "definitions": "A cluster is heaped if an atom sits on top of others, or stands over 1.2 Å above one and clearly further from the slab, so an upright one counts. Any other is called flat, and can be tilted, puckered or even three-dimensional. Either may be a saddle. One under which a bond of the slab has parted counts apart, as reacted. Reactions, alloying and defects weren't searched for. But for their difference, the energies are of the lower of flat and heaped, and a positive binding is a gain.", "known_errors": "This method missed our own marks against measurements. In r²SCAN+rVV10, dimers' binding on metals had a median error of 47% (0.09 eV; always guessing the measured median gives 34%), too strong in 6 of 14, with the right sign in 10 of 11 changes over 0.1 eV. Lone atoms' binding, nearly all on metals, had a median error of 26% (0.53 eV; always guessing the measured median gives 15%), too strong in 21 of 26, with the right sign in 48 of 62 changes over 0.1 eV. Whether the flat cluster of six is the lower gave the observed wetting in 50 of 59 pairs, and wrongly said 'wets' in 9 and 'does not wet' in 0, while guessing that metals alone are wetted gets 50. No nitride, silica or passivated face was among these. A search of twice the effort from another seed, on 25 random pairs of this sort, ended over 0.1 eV lower for 8 of 129 structures and as much higher for 1 (by at most 1.2 eV, or 11% of that one's binding against free atoms). It found 6 forms that the first hadn't, and missed 3. With a denser mesh (and a metal one layer thicker) or a wider sheet, the binding per atom of 12 clusters of four against free atoms moved by at most 0.09 eV (2%). Heaped less flat moved by at most 0.11 eV (10% of its mean size), but for one case whose new search missed the lowest heap, by 2.0 eV.", "doubts": ["Some of these results are doubtful; see the notes after them."], "energies_eV": {"heaped less flat, for the whole cluster (positive if flat is lower)": {"PBEsol": 1.71, "r²SCAN+rVV10": 1.75, "RPBE": 1.14}, "binding per atom, against lone adatoms": {"PBEsol": 0.11, "r²SCAN+rVV10": 0.05, "RPBE": 0.03}, "binding of the last atom, against a lone adatom": {"PBEsol": 0.21, "r²SCAN+rVV10": 0.1, "RPBE": 0.06}, "energy per atom over the bulk metal": {"PBEsol": 0.01, "r²SCAN+rVV10": 0.1, "RPBE": -0.26}, "binding per atom, against free atoms": {"PBEsol": 3.73, "r²SCAN+rVV10": 3.72, "RPBE": 2.71}}, "agreement_on_the_sign": {"heaped less flat, for the whole cluster (positive if flat is lower)": "all 3 methods agree", "binding per atom, against lone adatoms": "too close to tell, as a value is within 0.04 eV of zero"}, "structures_in_PBEsol": {"surface_cell_ang": [[11.91, 0.0], [-5.95, 8.42]], "flat": {"shape": "a line", "raised_atoms": 0, "distances_between_neighbours_ang": [2.83], "each_atom's_nearest_in_the_slab_ang": ["Al 2.56, Ru 2.66, Ru 2.66", "Al 2.56, Ru 2.66, Ru 2.66"], "heights_over_the_clean_slab's_highest_atom_but_H_ang": [2.08, 2.08], "largest_move_of_a_slab_atom_but_H_ang": 0.06, "bader_charge_e": -0.93, "atoms'_Hirshfeld_moments_muB": [0.0, 0.0], "moment_of_the_cell_muB": 0.0, "work_function_eV": 4.73, "binding_within_the_cluster_lifted_off_and_frozen_eV": 2.14, "binding_of_that_frozen_cluster_to_the_slab_eV": 5.31, "distance_to_its_periodic_image_ang": 8.2, "atoms_from_its_middle_ang": ["Au 0.00 -1.41 0.00", "Au 0.00 1.41 0.00"], "nearest_slab_atoms_ang": ["Al 0.00 0.00 -2.13", "Ru -1.51 2.15 -2.07", "Ru 1.51 -2.15 -2.07", "Ru 1.51 2.14 -2.07", "Ru -1.51 -2.14 -2.07"]}, "heaped": {"shape": "a line", "raised_atoms": 1, "distances_between_neighbours_ang": [2.5], "each_atom's_nearest_in_the_slab_ang": ["Al 4.74", "Ru 2.60, Ru 2.60, Al 2.66"], "heights_over_the_clean_slab's_highest_atom_but_H_ang": [4.56, 2.07], "largest_move_of_a_slab_atom_but_H_ang": 0.07, "bader_charge_e": -0.61, "atoms'_Hirshfeld_moments_muB": [0.0, 0.0], "moment_of_the_cell_muB": 0.0, "work_function_eV": 5.2, "binding_within_the_cluster_lifted_off_and_frozen_eV": 2.61, "binding_of_that_frozen_cluster_to_the_slab_eV": 3.13, "distance_to_its_periodic_image_ang": 10.3, "atoms_from_its_middle_ang": ["Au 0.03 -0.13 1.24", "Au -0.03 0.13 -1.24"], "nearest_slab_atoms_ang": ["Ru 1.51 0.51 -3.30", "Ru -1.57 0.51 -3.30", "Al -0.03 -1.61 -3.26", "Al -0.03 2.58 -3.27"]}}, "lone_adatom": {"binding_against_the_free_atom_eV": {"PBEsol": 3.62, "r²SCAN+rVV10": 3.67, "RPBE": 2.68}, "in_PBEsol": {"each_atom's_nearest_in_the_slab_ang": ["Al 2.57, Ru 2.63, Ru 2.63"], "heights_over_the_clean_slab's_highest_atom_but_H_ang": [2.08], "largest_move_of_a_slab_atom_but_H_ang": 0.08, "bader_charge_e": -0.52, "atoms'_Hirshfeld_moments_muB": [0.0], "moment_of_the_cell_muB": 0.0, "work_function_eV": 4.69}}, "free_atom's_unpaired_electrons": {"PBEsol": 1.0, "r²SCAN+rVV10": 1.0, "RPBE": 1.0}, "bulk_metal_cohesive_energy_eV": {"PBEsol": 3.73, "r²SCAN+rVV10": 3.82, "RPBE": 2.46}, "clean_slab_in_PBEsol": {"work_function_eV": 4.78}, "notes_on_the_results": {"doubts": ["The program questioned the state or energy of the lone adatom in r²SCAN+rVV10 (lower_energy_magnetic_state), the heaped cluster in r²SCAN+rVV10 (unconfirmed_state) and the clean slab in r²SCAN+rVV10 (lower_energy_magnetic_state).", "The clean slab is magnetic in r²SCAN+rVV10, which may be an artefact, and the energies there include whatever of that magnetism the metal quenches."]}, "run_times": ["relaxations with a learned potential, and not DFT, 5 runs (65 to 66 atoms): 1 to 7 s each on one shared H100.", "search for a cluster's structures on the learned potential PET-MAD-S v1.6.0, 2 runs (65 to 66 atoms): 70 to 184 s each on 8 vCPUs (Intel Xeon).", "search for a cluster's structures on the learned potential PET-OMat-S v1.0.0, 2 runs (65 to 66 atoms): 60 to 111 s each on 8 vCPUs (Intel Xeon).", "PBEsol points of a first look at a cluster, in the DFT code, 9 runs (65 to 66 atoms): 9 to 17 s each on one H100.", "PBEsol points of a first look at a cluster (first steps chosen on PET-MAD-S v1.6.0, corrected to them), in the DFT code, 4 runs (65 to 66 atoms): 18 to 20 s each on one H100.", "PBEsol points of a first look at a cluster (first steps chosen on PET-OMat-S v1.0.0, corrected to them), in the DFT code, 6 runs (65 to 66 atoms): 15 to 21 s each on one H100.", "PBEsol points that relax a cluster (first steps chosen on PET-OMat-S v1.0.0, corrected to them), in the DFT code (66 atoms): 39 s on one H100.", "PBEsol points that relax a cluster, with the search for lower states, in the DFT code (66 atoms): 18 s on one H100.", "PBEsol points that relax a cluster, with the search for lower states (first steps chosen on PET-OMat-S v1.0.0, corrected to them), in the DFT code, 4 runs (65 to 66 atoms): 23 to 41 s each on one H100.", "r²SCAN+rVV10 points that relax a cluster, with the search for lower states, in the DFT code (66 atoms): 29 s on one H100.", "RPBE points that relax a cluster, with the search for lower states, in the DFT code (66 atoms): 23 s on one H100.", "PBEsol single points of a cluster lifted off its slab, with the search for lower states, in the DFT code, 2 runs (2 atoms): 9 to 12 s each on one H100.", "r²SCAN+rVV10 points that relax a cluster, with the search for lower states (first steps chosen on PET-OMat-S v1.0.0, corrected to them), in the DFT code, 2 runs (65 to 66 atoms): 38 to 73 s each on one H100.", "RPBE points that relax a cluster, with the search for lower states (first steps chosen on PET-OMat-S v1.0.0, corrected to them), in the DFT code, 2 runs (65 to 66 atoms): 25 to 48 s each on one H100.", "r²SCAN+rVV10 relaxation of a clean slab (64 atoms): 774 s on 16 vCPUs (AMD EPYC).", "PBEsol relaxation of a clean slab, 2 runs (64 atoms): 38 to 125 s each on 16 vCPUs (AMD EPYC).", "test of whether clusters break a slab's bonds, on the learned potential PET-MAD-S v1.6.0 (68 atoms): 91 s on 4 vCPUs (AMD EPYC).", "test of whether clusters break a slab's bonds, on the learned potential PET-OMat-S v1.0.0 (68 atoms): 67 s on 4 vCPUs (AMD EPYC).", "drawing of a cluster's random starts, 14 runs (65 to 70 atoms): 3 to 5 s each on 4 vCPUs (AMD EPYC, Intel Xeon).", "PBEsol points that relax a cluster, with the search for lower states (first steps chosen on PET-MAD-S v1.6.0, corrected to them), in the DFT code (65 atoms): 23 s on one H100.", "RPBE relaxation of a clean slab, 2 runs (64 atoms): 53 to 185 s each on 16 vCPUs (AMD EPYC, Intel Xeon).", "PBEsol single point of a clean slab, with the search for lower states, in the DFT code (64 atoms): 132 s on 16 vCPUs (AMD EPYC).", "PBEsol states of a free atom in the DFT code (1 atoms): 10 s on 8 vCPUs (AMD EPYC).", "PBEsol relaxation of a bulk metal in the DFT code (1 atoms): 7 s on 8 vCPUs (AMD EPYC).", "r²SCAN+rVV10 single point of a clean slab, with the search for lower states, in the DFT code (64 atoms): 672 s on 16 vCPUs (Intel Xeon).", "r²SCAN+rVV10 states of a free atom in the DFT code (1 atoms): 21 s on 8 vCPUs (AMD EPYC).", "r²SCAN+rVV10 relaxation of a bulk metal in the DFT code (1 atoms): 8 s on 8 vCPUs (AMD EPYC).", "RPBE single point of a clean slab, with the search for lower states, in the DFT code (64 atoms): 166 s on 16 vCPUs (Intel Xeon).", "RPBE states of a free atom in the DFT code (1 atoms): 9 s on 8 vCPUs (AMD EPYC).", "RPBE relaxation of a bulk metal in the DFT code (1 atoms): 7 s on 8 vCPUs (AMD EPYC)."]}